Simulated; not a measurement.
{"title": "A molecule parts over two of the surface's atoms (the etchant: HCl; the proton's relay: none; the surface: bare amorphous HfO₂; the earlier steps: 3 × HCl on one Hf; the atoms to which its halves are drawn: Hf and O)", "sort": "a molecule parts over two of the surface's atoms", "series": [{"series": "A molecule parts over two of the surface's atoms (the etchant: HCl; the proton's relay: none; the earlier steps: 3 × HCl on one cation; the atoms to which its halves are drawn: a cation and O)", "what_changes": "the surface and its site", "here": "bare amorphous HfO₂; Hf and O"}, {"series": "A molecule parts over two of the surface's atoms (the etchant: HCl; the proton's relay: none; the surface: bare amorphous HfO₂; the atoms to which its halves are drawn: Hf and O; the earlier steps' gas: HCl)", "what_changes": "the number of earlier steps on that atom", "here": "3"}, {"series": "A molecule parts over two of the surface's atoms (the etchant: HX; the proton's relay: none; the surface: bare amorphous HfO₂; the earlier steps: 3 × HX on one Hf; the atoms to which its halves are drawn: Hf and O)", "what_changes": "the halogen X", "here": "Cl"}], "method": "The structures were to be converged with r²SCAN+rVV10 on a slab, in the DFT code, after any search for them with a learned potential.", "no_result": "The step wasn't searched, since the product of the earlier step *HfCl + *O + HCl(g) → *HfCl–Cl + *O–H rearranged as it relaxed. ", "run_times": ["search for the lowest product with the learned potential PET-MAD and D3(BJ), 3 runs (95 to 97 atoms): 228 to 373 s each on 16 vCPUs (AMD EPYC, Intel Xeon).", "r²SCAN+rVV10 relaxation, with the learned potential PET-MAD choosing the steps, 7 runs (93 to 97 atoms): 44 to 221 s each on 16 vCPUs (AMD EPYC, Intel Xeon, Intel Xeon 6975P-C).", "r²SCAN+rVV10 single point, with a search for lower electronic states, 7 runs (93 to 97 atoms): 77 to 835 s each on 16 vCPUs (AMD EPYC, Intel Xeon).", "r²SCAN+rVV10 relaxation of a molecule in the DFT code, with the learned potential PET-MAD choosing the steps (2 atoms): 11 s on 8 vCPUs (AMD EPYC).", "r²SCAN+rVV10 single point of a molecule in the DFT code, with a search for lower electronic states (2 atoms): 15 s on 8 vCPUs (AMD EPYC)."]}